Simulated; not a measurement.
{"fragment": "Si", "formula": "Si", "covered_by": "F*, about 14.4 a nm²", "face": "CsCl-type RuSi(110)", "about": "Part of a network of reactions for the thermal atomic layer deposition of RuSi on itself. The slab was cut from the crystal at rev-vdW-DF2's lattice (a = 2.931 Å), and is 6.3 Å thick, with its lowest 50% of atoms held and Ru and Si outermost. In rev-vdW-DF2 it had the lowest surface energy of 8 endings of 5 low-index faces that aren't polar, each in its smallest cell, at chemical potentials midway between those of the film's equilibria with its two neighbouring solids. In rev-vdW-DF2's tests of this slab with Cl, CO and an adatom, a finer k-mesh than the energies' moved an energy of adsorption by up to 0.03 eV (1.5%), a wider cell (where the site was the same) by 0.02 eV (1.1%), and more held layers by 0.04 eV (2.2%), where the percentages are of those energies' mean size. The film is taken to be this form of the crystal, though it may grow in another, or be amorphous.", "method": "Plane-wave PAW DFT. rev-vdW-DF2 made the structures and vibrations, from starts that learned potentials proposed, and r²SCAN+rVV10, optB88-vdW and RPBE are single points on those structures. optB88-vdW is close kin to rev-vdW-DF2, so their agreement shows little. RPBE has no dispersion, so it binds large fragments too weakly, to the slab and to each other. A star marks what is adsorbed. Energies are electronic, with no zero-point energy unless they say so. PET-MAD ran with D3 dispersion.", "no_result": "In DFT no start left it on the surface with the layer and the slab whole, and with no bond to a spectator that would count here as another species. That doesn't show that it can't bind.", "run_times": ["a search for a fragment's layers with the learned potential PET-MAD (84 atoms): 1,757 s on 16 vCPUs (AMD EPYC).", "anneals by molecular dynamics, and relaxations with a learned potential, and not DFT (78 atoms): 114 s on one shared H100.", "relaxations with a learned potential, and not DFT, 2 runs (78 to 79 atoms): 2 to 4 s each on one shared H100.", "rev-vdW-DF2 relaxation of a slab, 6 runs (78 to 79 atoms): 73 to 184 s each on 16 vCPUs (AMD EPYC, Intel Xeon).", "rev-vdW-DF2 single point on a slab, with a search for lower electronic states, 2 runs (78 atoms): 32 to 235 s each on 16 vCPUs (AMD EPYC, Intel Xeon).", "a search for a fragment's poses with the learned potential PET-MAD (65 atoms): 58 s on 16 vCPUs (AMD EPYC).", "a search for a fragment's poses among spectators with the learned potential PET-MAD (79 atoms): 1,179 s on 16 vCPUs (AMD EPYC).", "r²SCAN+rVV10 single point on a slab, with a search for lower electronic states (78 atoms): 143 s on 16 vCPUs (AMD EPYC).", "optB88-vdW single point on a slab, with a search for lower electronic states (78 atoms): 43 s on 16 vCPUs (AMD EPYC).", "RPBE single point on a slab, with a search for lower electronic states (78 atoms): 24 s on 16 vCPUs (AMD EPYC)."]}